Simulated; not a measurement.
{"material": "I4/mmm Ba₂SnO₄(001) on P6₃/mmc K₃P(0001)", "family": "junctions of semiconductors and insulators", "design": {"substrate": "K3P", "film": "Ba2SnO4", "fit": 1}, "method": "One abrupt interface between two stoichiometric slabs in vacuum, at 0 K, with the film strained to the substrate. Each crystal was relaxed beforehand in r²SCAN+rVV10 in VASP. The learned potential PET-MAD ranked its faces and endings, and with D3 chose the arrangement, and but for a ferromagnet set the film's thinning and inner displacements and each slab's far face, which DFT holds as they are. r²SCAN+rVV10 in our DFT code (PAW, 480 eV, dipole correction) relaxed up to 6 Å on each side of the interface, and the same atoms of each slab alone, for up to three pairs of endings. The values are those of the pair with the highest work of separation less what its two cuts cost in the potential. Band edges are those of the unstrained bulk crystals in HSE06, plus any spin–orbit shift from r²SCAN in VASP, lined up by the atoms' potentials in each slab's middle, and followed to the interface along any field there.", "check_against_measurements": {"summary": "The valence offsets were compared with published measurements on 103 pairs, whatever face was measured, and the conduction offsets on 40, many of them derived from measured gaps. They were 0.91 and 0.93 eV off (root mean square). Half of the valence offsets were within 0.38 eV, but 19 missed by over 1 eV, and the worst by 3.9 eV. Sorted afterwards, those with a face that is said to be made neutral by a partly filled plane, or with a warning of a field, did no better than predicting no change, and those with a gap of over 6 eV were about 1.2 eV off. The work and the dipole are unchecked. About a fifth of the library was added after this comparison: most of its magnets, ordered alloys and semimetals, every crystal of over 24 atoms, and those with Pr, Nd or a noble gas.", "properties": {"valence offset": {"bar": "missed, with a mean error in a change of 0.92 eV, against a bar of 0.35 and 1.76 for predicting no change", "least_change_taken_as_resolved": "0.95 eV"}, "conduction offset": {"bar": "missed, with a mean error in a change of 0.70 eV, against a bar of 0.35 and 1.42 for predicting no change", "least_change_taken_as_resolved": "0.95 eV"}}}, "known_limit": "Our DFT code often warns that a k-mesh, which is shifted off Γ, lacks the crystal's symmetry. For 107 bulk crystals with that warning, the HSE06 gaps were within 0.1 eV of VASP's. Its effect on the slabs is untested.", "warnings": ["Nothing tests whether the two crystals would react, or whether this interface could be grown. Other faces, endings or oxygen contents can give very different values."], "substrate": {"formula": "K3P", "space_group": "P6_3/mmc", "lattice_lengths_A": [5.642, 5.642, 9.967], "face": "(0001)", "cells_in_the_ending": 1, "outer_planes_before_relaxing": "K, KP at 1.7 Å", "hse06_gap_eV": 0.87, "spin_orbit_coupling_included": false, "bare_ionisation_energy_eV": 2.48, "bare_electron_affinity_eV": 1.6}, "film": {"formula": "Ba2SnO4", "space_group": "I4/mmm", "lattice_lengths_A": [4.144, 4.144, 13.277], "face": "(001)", "cells_in_the_ending": 1, "outer_planes_before_relaxing": "BaO, SnO₂ at 2.1 Å", "hse06_gap_eV": 4.42, "spin_orbit_coupling_included": true, "bare_ionisation_energy_eV": 4.75, "bare_electron_affinity_eV": 0.33}, "fit": "5 cells of Ba₂SnO₄(001) on 3 of K₃P(0001), with [1-10] along [11-20], in 82.7 Å² and 165 atoms; the film is strained by +0.1% and −3.7% in the plane and +1.6% along its normal", "values": {"valence_offset_eV": -2.52, "conduction_offset_eV": 1.03, "work_of_separation_J_per_m2": 0.38, "shortest_distance_across_A": 2.54, "interface_dipole_eV": -0.25, "alignment": "straddling (type I), with the lower conduction edge in K₃P and the higher valence edge in K₃P"}, "standard_errors": {}, "definitions": {"valence_offset_eV": "The film's valence edge less the substrate's.", "conduction_offset_eV": "The film's conduction edge less the substrate's.", "work_of_separation_J_per_m2": "The energy to part the interface into two relaxed slabs, with the film still strained.", "shortest_distance_across_A": "The shortest distance between an atom of the substrate and one of the film.", "interface_dipole_eV": "How far joining raises the film's levels against the substrate's, from where a common vacuum level puts them."}, "search": ["the learned potential PET-MAD, with D3's dispersion, relaxed 32 placings, and has a work of separation of 0.42 J/m² for this one", "K₃P ends, before relaxing and in one cell of its face, in K, KP at 1.7 Å", "Ba₂SnO₄ ends, before relaxing and in one cell of its face, in BaO, SnO₂ at 2.1 Å"], "other_endings": [], "bonding": "shortest distance across 2.54 Å (O–K, the film's atom first); contacts within 1.17 times their covalent radii and 0.7 Å of both atoms' shortest: O–K 4.8 per nm² at 2.54–3.09 Å, Ba–K 1.2 per nm² at 3.34 Å", "structure": {"cell_A": [[5.642, 0.0, 0.0], [-2.821, 14.658, 0.0], [0.0, 0.0, 57.6]], "symbols": "K K P K K K P K K K P K K K P K K K P K K K P K K K P K K K P K K K P K K K P K K K P K K K P K K K P K K K P K K K P K O Ba Sn O O Ba O O Ba Sn O O Ba O O Ba Sn O O Ba O O Ba Sn O O Ba O O Ba Sn O O Ba O O Ba Sn O O Ba O O Ba Sn O O Ba O O Ba Sn O O Ba O O Ba Sn O O Ba O O Ba Sn O O Ba O O Ba Sn O O Ba O O Ba Sn O O Ba O O Ba Sn O O Ba O O Ba Sn O O Ba O O Ba Sn O O Ba O", "substrate_atoms": 60, "positions_from_the_learned_potential_A": [[0.01, 3.26, 7.05], [-2.81, 14.66, 8.8], [2.82, 1.62, 8.81], [-0.0, 3.26, 10.51], [2.82, 1.63, 12.14], [0.0, 0.0, 13.82], [0.0, 3.26, 13.82], [2.82, 1.63, 15.5], [0.0, 3.26, 17.12], [0.0, 0.0, 18.8], [2.82, 1.63, 18.8], [0.0, 3.26, 20.49], [2.82, 1.63, 22.1], [0.0, 0.0, 23.79], [0.0, 3.26, 23.79], [2.82, 1.63, 25.47], [0.04, 3.58, 27.33], [5.58, 0.03, 28.04], [2.74, 1.51, 28.81], [-0.1, 2.09, 30.45], [2.83, 8.14, 7.05], [2.83, 4.88, 8.8], [-0.0, 6.5, 8.81], [2.82, 8.14, 10.51], [0.0, 6.51, 12.14], [2.82, 4.89, 13.82], [2.82, 8.14, 13.82], [0.0, 6.51, 15.5], [2.82, 8.14, 17.12], [2.82, 4.89, 18.8], [0.0, 6.51, 18.8], [2.82, 8.14, 20.49], [0.0, 6.51, 22.1], [2.82, 4.89, 23.79], [2.82, 8.14, 23.79], [0.0, 6.51, 25.47], [2.84, 7.56, 27.31], [2.79, 4.82, 29.9], [0.06, 6.54, 28.81], [2.7, 9.22, 30.5], [0.01, 13.03, 7.05], [0.01, 9.77, 8.8], [2.82, 11.39, 8.81], [-0.0, 13.03, 10.51], [2.82, 11.4, 12.14], [0.0, 9.77, 13.82], [0.0, 13.03, 13.82], [2.82, 11.4, 15.5], [0.0, 13.03, 17.12], [0.0, 9.77, 18.8], [2.82, 11.4, 18.8], [0.0, 13.03, 20.49], [2.82, 11.4, 22.1], [0.0, 9.77, 23.79], [0.0, 13.03, 23.79], [2.82, 11.4, 25.47], [-0.03, 13.02, 27.06], [-0.03, 9.74, 28.19], [2.77, 11.61, 28.6], [-0.13, 13.09, 30.3], [-0.19, 13.11, 50.55], [2.63, 13.12, 50.47], [-0.19, 13.12, 48.49], [1.22, 14.58, 48.49], [1.22, 11.65, 48.48], [2.63, 13.12, 46.5], [-0.19, 13.12, 46.39], [2.63, 13.11, 43.85], [-0.19, 13.12, 43.74], [2.63, 13.11, 41.75], [1.22, 11.65, 41.75], [1.22, 14.58, 41.75], [-0.19, 13.12, 39.76], [2.63, 13.11, 39.66], [-0.19, 13.12, 37.05], [2.63, 13.14, 37.0], [-0.19, 13.12, 34.96], [1.23, 14.58, 34.93], [1.22, 11.65, 34.94], [2.65, 13.07, 33.0], [-0.18, 13.1, 32.87], [2.63, 4.32, 50.55], [-0.19, 4.32, 50.47], [2.63, 4.32, 48.49], [4.04, 5.79, 48.49], [4.04, 2.85, 48.48], [-0.19, 4.32, 46.5], [2.63, 4.32, 46.39], [-0.19, 4.32, 43.85], [2.63, 4.32, 43.74], [-0.19, 4.32, 41.75], [4.04, 2.85, 41.75], [4.04, 5.78, 41.75], [2.63, 4.32, 39.76], [-0.19, 4.32, 39.66], [2.63, 4.25, 37.08], [-0.19, 4.28, 37.02], [2.63, 4.3, 35.0], [4.03, 5.78, 35.05], [4.05, 2.86, 34.91], [-0.19, 4.52, 33.05], [2.64, 4.42, 32.89], [-0.19, 1.39, 50.55], [2.63, 1.39, 50.47], [-0.19, 1.39, 48.49], [1.22, 2.85, 48.49], [-1.6, 14.58, 48.48], [2.63, 1.39, 46.5], [-0.19, 1.39, 46.39], [2.63, 1.39, 43.85], [-0.19, 1.39, 43.74], [2.63, 1.39, 41.75], [-1.6, 14.58, 41.75], [1.22, 2.85, 41.75], [-0.19, 1.39, 39.76], [2.63, 1.39, 39.66], [-0.18, 1.4, 37.03], [2.63, 1.38, 36.98], [-0.18, 1.39, 34.94], [1.22, 2.86, 34.9], [-1.59, 14.58, 34.93], [2.65, 1.41, 32.97], [-0.19, 1.37, 32.85], [2.63, 10.18, 50.55], [-0.19, 10.19, 50.47], [2.63, 10.18, 48.49], [-1.6, 11.65, 48.49], [-1.6, 8.72, 48.48], [-0.19, 10.18, 46.5], [2.63, 10.19, 46.39], [-0.19, 10.18, 43.85], [2.63, 10.18, 43.74], [-0.19, 10.18, 41.75], [-1.6, 8.72, 41.75], [-1.6, 11.65, 41.75], [2.63, 10.18, 39.76], [-0.19, 10.18, 39.66], [2.63, 10.27, 37.12], [-0.19, 10.23, 37.05], [2.63, 10.18, 35.04], [-1.6, 11.65, 34.93], [-1.61, 8.73, 35.11], [-0.19, 10.11, 33.13], [2.63, 10.06, 32.95], [-0.19, 7.25, 50.55], [2.63, 7.25, 50.47], [-0.19, 7.25, 48.49], [1.22, 8.72, 48.49], [1.22, 5.79, 48.48], [2.63, 7.25, 46.5], [-0.19, 7.25, 46.39], [2.63, 7.25, 43.85], [-0.19, 7.25, 43.74], [2.63, 7.25, 41.75], [1.22, 5.78, 41.75], [1.22, 8.72, 41.75], [-0.19, 7.25, 39.76], [2.63, 7.25, 39.66], [-0.19, 7.22, 37.16], [2.63, 7.24, 37.07], [-0.2, 7.26, 35.11], [1.22, 8.72, 35.1], [1.22, 5.78, 35.04], [2.6, 7.2, 33.17], [-0.21, 7.29, 33.06]], "relaxed_positions_A": [[0.01, 3.26, 7.05], [-2.81, 14.66, 8.8], [2.82, 1.62, 8.81], [-0.0, 3.26, 10.51], [2.82, 1.63, 12.14], [0.0, 0.0, 13.82], [0.0, 3.26, 13.82], [2.82, 1.63, 15.5], [0.0, 3.26, 17.12], [0.0, 0.0, 18.8], [2.82, 1.63, 18.8], [0.0, 3.26, 20.49], [2.82, 1.63, 22.1], [0.0, 0.0, 23.79], [0.0, 3.26, 23.79], [2.82, 1.63, 25.47], [0.0, 3.62, 27.33], [5.57, 0.08, 27.96], [2.73, 1.55, 28.84], [-0.11, 2.07, 30.4], [2.83, 8.14, 7.05], [2.83, 4.88, 8.8], [-0.0, 6.5, 8.81], [2.82, 8.14, 10.51], [0.0, 6.51, 12.14], [2.82, 4.89, 13.82], [2.82, 8.14, 13.82], [0.0, 6.51, 15.5], [2.82, 8.14, 17.12], [2.82, 4.89, 18.8], [0.0, 6.51, 18.8], [2.82, 8.14, 20.49], [0.0, 6.51, 22.1], [2.82, 4.89, 23.79], [2.82, 8.14, 23.79], [0.0, 6.51, 25.47], [2.8, 7.59, 27.28], [2.75, 4.83, 29.84], [-0.03, 6.61, 28.91], [2.71, 9.16, 30.41], [0.01, 13.03, 7.05], [0.01, 9.77, 8.8], [2.82, 11.39, 8.81], [-0.0, 13.03, 10.51], [2.82, 11.4, 12.14], [0.0, 9.77, 13.82], [0.0, 13.03, 13.82], [2.82, 11.4, 15.5], [0.0, 13.03, 17.12], [0.0, 9.77, 18.8], [2.82, 11.4, 18.8], [0.0, 13.03, 20.49], [2.82, 11.4, 22.1], [0.0, 9.77, 23.79], [0.0, 13.03, 23.79], [2.82, 11.4, 25.47], [-0.04, 13.03, 27.05], [-0.06, 9.8, 28.24], [2.76, 11.68, 28.67], [-0.12, 13.12, 30.24], [-0.16, 13.1, 50.51], [2.66, 13.1, 50.44], [-0.16, 13.1, 48.45], [1.25, 14.57, 48.45], [1.25, 11.64, 48.45], [2.66, 13.1, 46.47], [-0.16, 13.1, 46.36], [2.66, 13.1, 43.81], [-0.16, 13.1, 43.71], [2.66, 13.1, 41.72], [1.25, 11.63, 41.72], [1.25, 14.57, 41.72], [-0.16, 13.1, 39.73], [2.66, 13.1, 39.62], [-0.16, 13.1, 37.02], [2.66, 13.13, 36.93], [-0.16, 13.11, 34.91], [1.26, 14.57, 34.91], [1.25, 11.63, 34.91], [2.67, 13.04, 32.91], [-0.16, 13.09, 32.84], [2.66, 4.31, 50.51], [-0.16, 4.31, 50.44], [2.66, 4.31, 48.45], [4.07, 5.77, 48.45], [4.07, 2.84, 48.45], [-0.16, 4.31, 46.47], [2.66, 4.31, 46.36], [-0.16, 4.31, 43.81], [2.66, 4.31, 43.71], [-0.16, 4.31, 41.72], [4.07, 2.84, 41.72], [4.07, 5.77, 41.72], [2.66, 4.31, 39.73], [-0.16, 4.31, 39.62], [2.66, 4.24, 37.08], [-0.16, 4.25, 36.97], [2.66, 4.29, 34.98], [4.07, 5.77, 35.05], [4.08, 2.84, 34.92], [-0.16, 4.52, 32.99], [2.67, 4.4, 32.9], [-0.16, 1.37, 50.51], [2.66, 1.38, 50.44], [-0.16, 1.38, 48.45], [1.25, 2.84, 48.45], [-1.57, 14.57, 48.45], [2.66, 1.38, 46.47], [-0.16, 1.38, 46.36], [2.66, 1.37, 43.81], [-0.16, 1.38, 43.71], [2.66, 1.37, 41.72], [-1.57, 14.57, 41.72], [1.25, 2.84, 41.72], [-0.16, 1.38, 39.73], [2.66, 1.37, 39.62], [-0.16, 1.37, 37.02], [2.66, 1.36, 36.92], [-0.16, 1.38, 34.91], [1.25, 2.85, 34.92], [-1.57, 14.57, 34.91], [2.67, 1.42, 32.89], [-0.16, 1.38, 32.84], [2.66, 10.17, 50.51], [-0.16, 10.17, 50.44], [2.66, 10.17, 48.45], [-1.57, 11.64, 48.45], [-1.57, 8.7, 48.45], [-0.16, 10.17, 46.47], [2.66, 10.17, 46.36], [-0.16, 10.17, 43.81], [2.66, 10.17, 43.71], [-0.16, 10.17, 41.72], [-1.57, 8.7, 41.72], [-1.57, 11.64, 41.72], [2.66, 10.17, 39.73], [-0.16, 10.17, 39.62], [2.66, 10.27, 37.1], [-0.16, 10.23, 36.99], [2.66, 10.17, 35.01], [-1.57, 11.63, 34.91], [-1.58, 8.71, 35.11], [-0.16, 10.07, 33.04], [2.66, 10.02, 32.94], [-0.16, 7.24, 50.51], [2.66, 7.24, 50.44], [-0.16, 7.24, 48.45], [1.25, 8.71, 48.45], [1.25, 5.77, 48.45], [2.66, 7.24, 46.47], [-0.16, 7.24, 46.36], [2.66, 7.24, 43.81], [-0.16, 7.24, 43.71], [2.66, 7.24, 41.72], [1.25, 5.77, 41.72], [1.25, 8.7, 41.72], [-0.16, 7.24, 39.73], [2.66, 7.24, 39.62], [-0.16, 7.21, 37.15], [2.66, 7.22, 37.01], [-0.16, 7.25, 35.09], [1.25, 8.71, 35.1], [1.25, 5.77, 35.04], [2.65, 7.19, 33.11], [-0.17, 7.28, 33.07]], "largest_force_eV_per_A": 0.072}, "run_times": ["structure search with the learned potential PET-MAD and D3 (165 atoms): 282 s on 16 vCPUs (AMD EPYC).", "r²SCAN+rVV10 potentials and edges of a bulk crystal in our DFT code, 2 runs (7 to 8 atoms): 5 to 7 s each on 16 vCPUs (AMD EPYC).", "HSE06 band edges of a bulk crystal in our DFT code, 2 runs (7 to 8 atoms): 8 s each on 16 vCPUs (AMD EPYC, Intel Xeon).", "r²SCAN+rVV10 relaxation of a slab in our DFT code (165 atoms): 3,906 s on 16 vCPUs (Intel Xeon).", "r²SCAN+rVV10 single point of a slab in our DFT code, 3 runs (60 to 165 atoms): 31 to 317 s each on 16 vCPUs (AMD EPYC, Intel Xeon).", "r²SCAN+rVV10 relaxation of a slab in our DFT code, 2 runs (60 to 105 atoms): 43 to 131 s each on 16 vCPUs (AMD EPYC, Intel Xeon)."]}